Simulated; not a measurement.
{"property": "binding of a point defect to a dislocation", "host": "Ru", "host_structure": "hcp", "dislocation": "prismatic ⟨a⟩ edge dislocation", "burgers_vector": "1/3⟨11-20⟩, 2.69 Å long", "line": "[0001]", "glide_plane": "{1-100}", "defect": "Pt in place of Ru", "series": ["Substitutes for Ru, and its vacancy, at the prismatic ⟨a⟩ edge dislocation in Ru, by defect", "Pt in place of Ru at the dislocations of Ru, by dislocation", "Substitutional Pt at the prismatic ⟨a⟩ edge dislocation in hcp elements, by host"], "definition": "The defect's energy in the perfect crystal less that at its best place found at the core, each over the same cell without it, so that a positive value means attraction. The defect is defined by the atoms added and removed, and may take any shape.", "cell": "A periodic cell of 648 atoms, 8.5 Å long along the line, has two straight dislocations of opposite sign. Each lies 21 Å from the nearest other, and the cell was strained to cancel its mean normal stresses across the line, which leaves shear stresses of up to 0.3 GPa. Like dislocations repeat every 37 Å on a glide plane, which makes a split or spread core narrower than a lone one. One dislocation takes the defect.", "method": "Plane-wave PAW DFT in our DFT code, at 0 K, with no vibrations or spin–orbit coupling. Every run has a cutoff of 330 eV (the middle of its fade, and below the program's default for many elements), with our DFT code's larger frozen core for Ru, and Gaussian smearing of 0.25 eV. PBEsol relaxed the structures, at its own lattice. The values in r²SCAN and RPBE are single points on those, scaled to each one's own volume. Each supercell's energy follows our DFT code's search for lower electronic states, magnetic ones included. The reference is a perfect supercell of 256 atoms with the same length along the line. Forces are under 0.02 eV/Å, with the atoms over 11 Å across the line from the defect held, on a 1×1×2 k-mesh that is shifted by a quarter step. Half-shifted meshes of 2×2×7 and 3×3×7 in the two cells, run from the same moments with no new search, change PBEsol's binding by +0.08 eV, which is added to each method's value. They also decide between places within 0.08 eV.", "search": "At the core the learned potential PET-MAD made 47 relaxations, from unlike sites and from random leaps. DFT relaxed 5 structures: the lowest of those and some sites picked for their strain or bonding. The perfect crystal was searched likewise, with 1 in DFT.", "known_errors": "This kind of calculation narrowly missed its check against measurements. r²SCAN gave 9 of 13 bindings within a factor of 1.5 (median error 18%), while H in Al, N in Fe, O in Ta and Ag in Al were 36 to 70% too weak. Differences between like cases had 13 of 16 signs right, but a median error of 53%, where 50% was allowed. That covers only the hosts Al, Fe, Ni, Cu, Ag, Ta and W. In a test with embedded-atom potentials, this cell bound a vacancy 27% more strongly in Mg and 57% more strongly in Zr than a cell over twice as wide. In 5 DFT repeats, a line at least half as long again changed the binding by 0.015 eV (3%) on average. In 11 random cases, a search twice as wide and from another seed changed none by over 0.03 eV (3%). On nine bindings in Al, Cu, Mo and W, eight of them in smaller cells, r²SCAN in VASP differed by 0.012 eV (2%) on average, and by at most 0.035 eV (9%). On 27 in Al, Nb and Ta it differed by 0.029 eV (4%) on average, and most for Fe, whose moments differed too: by 0.12 eV (14%) in Ta, and by 0.23 eV in Nb, where our DFT code found no binding. In 58 tests of r²SCAN, PBEsol and RPBE on small cells, these settings gave forces within 0.5% of those at 600 eV with the default cores.", "binding_energy_eV": {"PBEsol": 0.51, "r²SCAN": 0.57, "RPBE": 0.53}, "agreement": "All find attraction. They span 0.06 eV, or 11% of their mean size.", "by_place": {"about": "PBEsol's binding at each unlike place that it relaxed, on the relaxations' mesh, plus the finer meshes' change of the best place's binding. So the other rows can be 0.1 eV off.", "columns": ["x from the core's middle (Å)", "y", "the clean site's volume (% over the crystal's)", "nearest atoms", "binding (eV)"], "rows": [[-1.0, 1.3, 21.2, "12 Ru at 2.62–3.14 Å", 0.51], [2.2, 1.2, 13.3, "13 Ru at 2.61–3.23 Å", 0.38], [0.6, 2.0, 11.1, "10 Ru at 2.48–3.09 Å", 0.3], [16.1, 0.2, 0.0, "12 Ru at 2.66–2.71 Å", 0.01, "between the dislocations"], [0.5, -3.6, -5.0, "12 Ru at 2.59–2.67 Å", -0.13]]}, "structures_in_PBEsol": {"about": "Of the main states. Atoms are given in Å from the guest, with z along the line, and at the core y normal to {1-100}. The crystal's nearest neighbours are 2.66 Å apart. A Löwdin charge depends on its basis, and suits only a comparison of the two places.", "clean_core": {"atoms_unlike_the_crystal's_by_common_neighbour_analysis_in_4.25_ang_of_line": {"bcc": 1, "other": 9}}, "at_the_core": {"ang_from_the_core's_middle": 1.6, "side": "away from the extra half-plane (stretched)", "clean_site's_Voronoi_volume_percent_over_the_crystal's": 21.2, "nearest_atoms": "12 Ru at 2.62–3.14 Å", "ang_off_its_site": 0.11, "host_atoms_that_moved_over_0.3_bonds": 0, "Lowdin_charge_e": 0.24, "moment_added_to_the_cell_muB": 0.0, "atoms": ["Pt 0.00 0.00 0.00", "Ru 0.20 -2.62 0.00", "Ru -1.52 2.23 0.00", "Ru 1.73 2.15 0.00", "Ru -1.63 0.74 2.13", "Ru -1.62 0.74 -2.13", "Ru 1.81 0.70 2.12", "Ru 1.81 0.70 -2.12", "Ru -1.01 -1.69 2.14", "Ru -1.01 -1.69 -2.14", "Ru 1.42 -1.66 -2.13", "Ru 1.42 -1.66 2.13", "Ru -3.14 -0.03 0.00", "Ru -2.33 -2.50 0.00", "Ru 3.45 -0.08 0.00", "Ru 0.11 2.81 2.12", "Ru 0.11 2.81 -2.12", "Ru 2.70 -2.54 0.00"]}, "in_the_perfect_crystal": {"nearest_atoms": "12 Ru at 2.66–2.71 Å", "ang_off_its_site": 0.0, "host_atoms_that_moved_over_0.3_bonds": 0, "Lowdin_charge_e": 0.37, "moment_added_to_the_cell_muB": 0.0, "atoms": ["Pt 0.00 0.00 0.00", "Ru -1.35 -0.78 -2.15", "Ru -1.35 -0.78 2.15", "Ru 0.00 1.57 2.15", "Ru 1.36 -0.78 2.15", "Ru 0.00 1.57 -2.15", "Ru 1.36 -0.78 -2.15", "Ru -1.35 2.35 0.00", "Ru 1.36 -2.34 0.00", "Ru 2.71 0.00 0.00", "Ru 1.35 2.35 0.00", "Ru -1.36 -2.35 0.00", "Ru -2.71 0.00 0.00", "Ru -2.69 1.56 -2.13", "Ru 0.00 -3.11 -2.13", "Ru 0.00 -3.11 2.13", "Ru -2.69 1.56 2.13", "Ru 2.70 1.56 2.13", "Ru 2.70 1.56 -2.13"]}}, "run_times": ["PBEsol relaxation of the host alone in the dipole's cell, with a search for lower electronic states, in our DFT code (648 atoms): 195 s on one H200.", "a search of a defect's sites and shapes, with the learned potential PET-MAD, 2 runs (256 to 648 atoms): 100 to 172 s each on 16 vCPUs (AMD EPYC).", "PBEsol relaxation of the defect in the dipole's cell, with a search for lower electronic states, in our DFT code, 4 runs (648 atoms): 152 to 164 s each on one H200.", "PBEsol relaxation of the defect in the dipole's cell, with a search for lower electronic states, in our DFT code (648 atoms): 170 s on one H100.", "PBEsol single point of the host alone in the dipole's cell, on a finer mesh, in our DFT code (648 atoms): 81 s on one H200.", "PBEsol single point of the defect in the dipole's cell, on a finer mesh, in our DFT code (648 atoms): 82 s on one H200.", "r²SCAN single point of the defect in the dipole's cell, with a search for lower electronic states, in our DFT code (648 atoms): 258 s on one H200.", "r²SCAN single point of the host alone in the dipole's cell, with a search for lower electronic states, in our DFT code (648 atoms): 259 s on one H200.", "RPBE single point of the defect in the dipole's cell, with a search for lower electronic states, in our DFT code (648 atoms): 139 s on one H200.", "RPBE single point of the host alone in the dipole's cell, with a search for lower electronic states, in our DFT code (648 atoms): 136 s on one H200.", "PBEsol relaxation of the host alone in the perfect supercell, with a search for lower electronic states, in our DFT code (256 atoms): 602 s on 16 vCPUs (AMD EPYC).", "PBEsol relaxation of the defect in the perfect supercell, with a search for lower electronic states, in our DFT code (256 atoms): 545 s on 16 vCPUs (AMD EPYC).", "PBEsol single point of the host alone in the perfect supercell, on a finer mesh, in our DFT code (256 atoms): 25 s on one H200.", "PBEsol single point of the defect in the perfect supercell, on a finer mesh, in our DFT code (256 atoms): 26 s on one H200.", "r²SCAN single point of the defect in the perfect supercell, with a search for lower electronic states, in our DFT code (256 atoms): 1,022 s on 16 vCPUs (AMD EPYC).", "r²SCAN single point of the host alone in the perfect supercell, with a search for lower electronic states, in our DFT code (256 atoms): 907 s on 16 vCPUs (AMD EPYC).", "RPBE single point of the defect in the perfect supercell, with a search for lower electronic states, in our DFT code (256 atoms): 555 s on 16 vCPUs (AMD EPYC).", "RPBE single point of the host alone in the perfect supercell, with a search for lower electronic states, in our DFT code (256 atoms): 582 s on 16 vCPUs (AMD EPYC)."]}